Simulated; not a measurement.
{"series": "Ordered monolayers: R–PO(OH)₂ → RPO₃H* + ½ H₂; bare Nb(110); 4.34 molecules per nm²", "what_changes": "the tail", "about": "These values are gathered from the members' own records, and the series may have further members that aren't given here. A pair of members is compared in the methods that have both. The methods disagree on it if two put it in opposite orders, each by more than any stated margin, and it's otherwise too close to tell if one is within that margin. Signs are counted likewise. A percentage is null where the mean size is within the margin. Agreement between methods doesn't show that they're right.", "quantities": [{"quantity": "the energy of the equation, per molecule, in eV", "methods_and_checks": ["Plane-wave PAW DFT in VASP 6.6.1, at 0 K with no vibrations. rev-vdW-DF2 relaxed the structures, and r²SCAN+rVV10, optB88-vdW and BEEF-vdW are single points on those. These calculations missed our marks against measured monolayers, as their changes of work function are off by 69 to 87%, mostly too negative, and their energies are unchecked. A second, harder search of 55 random layers found a packing over 0.1 eV lower for 3 of them, by up to 0.3 eV (16%). It moved their changes of work function, which depend strongly on the packing, by about 0.14 eV (12%) on average, and by up to 1.6 eV."], "members": [{"member": "R = butyl", "rev-vdW-DF2": -3.34, "r²SCAN+rVV10": -3.6, "optB88-vdW": -3.58, "BEEF-vdW": -2.82}, {"member": "R = phenyl", "note": "Not every molecule has a bond to the face, going by distances. A ring has leant over, and binds the metal through its own carbons, so its values are unlike an upright layer's, which in BEEF-vdW is often the lower. A proton has passed between the cell's heads, which hold 0 and 2 acidic H, so the equation gives only their average form.", "rev-vdW-DF2": -3.59, "r²SCAN+rVV10": -3.96, "optB88-vdW": -3.66, "BEEF-vdW": -2.78}, {"member": "R = octyl", "rev-vdW-DF2": -3.67, "r²SCAN+rVV10": -3.93, "optB88-vdW": -4.04, "BEEF-vdW": -3.13}, {"member": "R = dodecyl", "rev-vdW-DF2": -4.0, "r²SCAN+rVV10": -4.25, "optB88-vdW": -4.51, "BEEF-vdW": -3.43}, {"member": "R = octadecyl", "rev-vdW-DF2": -4.48, "r²SCAN+rVV10": -4.74, "optB88-vdW": -5.21, "BEEF-vdW": -3.7}], "agreement": {"margin": 0.1, "all methods": {"on_each_member's_sign": {"agree": 5, "disagree": 0}, "on_each_pair's_order": {"agree": 8, "disagree": 0, "too_close_to_tell": 2}}, "r²SCAN+rVV10 against rev-vdW-DF2": {"on_each_member's_sign": {"agree": 5, "disagree": 0}, "on_each_pair's_order": {"agree": 9, "disagree": 0, "too_close_to_tell": 1}, "mean_difference": -0.28, "mean_absolute_difference_as_percent_of_the_mean_size": 7.3, "mean_absolute_difference_in_changes_between_members_as_percent_of_their_mean_size": 8.9}, "optB88-vdW against rev-vdW-DF2": {"on_each_member's_sign": {"agree": 5, "disagree": 0}, "on_each_pair's_order": {"agree": 8, "disagree": 0, "too_close_to_tell": 2}, "mean_difference": -0.384, "mean_absolute_difference_as_percent_of_the_mean_size": 10.1, "mean_absolute_difference_in_changes_between_members_as_percent_of_their_mean_size": 59.1}, "BEEF-vdW against rev-vdW-DF2": {"on_each_member's_sign": {"agree": 5, "disagree": 0}, "on_each_pair's_order": {"agree": 8, "disagree": 0, "too_close_to_tell": 2}, "mean_difference": 0.644, "mean_absolute_difference_as_percent_of_the_mean_size": 16.9, "mean_absolute_difference_in_changes_between_members_as_percent_of_their_mean_size": 30.5}}}, {"quantity": "the change of work function, in eV", "methods_and_checks": ["Plane-wave PAW DFT in VASP 6.6.1, at 0 K with no vibrations. rev-vdW-DF2 relaxed the structures, and r²SCAN+rVV10, optB88-vdW and BEEF-vdW are single points on those. These calculations missed our marks against measured monolayers, as their changes of work function are off by 69 to 87%, mostly too negative, and their energies are unchecked. A second, harder search of 55 random layers found a packing over 0.1 eV lower for 3 of them, by up to 0.3 eV (16%). It moved their changes of work function, which depend strongly on the packing, by about 0.14 eV (12%) on average, and by up to 1.6 eV."], "members": [{"member": "R = butyl", "rev-vdW-DF2": -2.34, "r²SCAN+rVV10": -2.53, "optB88-vdW": -2.32, "BEEF-vdW": -2.24}, {"member": "R = phenyl", "note": "Not every molecule has a bond to the face, going by distances. A ring has leant over, and binds the metal through its own carbons, so its values are unlike an upright layer's, which in BEEF-vdW is often the lower. A proton has passed between the cell's heads, which hold 0 and 2 acidic H, so the equation gives only their average form.", "rev-vdW-DF2": -0.07, "r²SCAN+rVV10": -0.2, "optB88-vdW": -0.01, "BEEF-vdW": 0.07}, {"member": "R = octyl", "rev-vdW-DF2": -2.32, "r²SCAN+rVV10": -2.51, "optB88-vdW": -2.3, "BEEF-vdW": -2.23}, {"member": "R = dodecyl", "rev-vdW-DF2": -2.31, "r²SCAN+rVV10": -2.5, "optB88-vdW": -2.29, "BEEF-vdW": -2.22}, {"member": "R = octadecyl", "rev-vdW-DF2": -2.31, "r²SCAN+rVV10": -2.49, "optB88-vdW": -2.29, "BEEF-vdW": -2.21}], "agreement": {"margin": 0.3, "all methods": {"on_each_member's_sign": {"agree": 4, "disagree": 0, "too_close_to_tell": 1}, "on_each_pair's_order": {"agree": 4, "disagree": 0, "too_close_to_tell": 6}}, "r²SCAN+rVV10 against rev-vdW-DF2": {"on_each_member's_sign": {"agree": 4, "disagree": 0, "too_close_to_tell": 1}, "on_each_pair's_order": {"agree": 4, "disagree": 0, "too_close_to_tell": 6}, "mean_difference": -0.176, "mean_absolute_difference_as_percent_of_the_mean_size": 9.4, "mean_absolute_difference_in_changes_between_members_as_percent_of_their_mean_size": 2.9}, "optB88-vdW against rev-vdW-DF2": {"on_each_member's_sign": {"agree": 4, "disagree": 0, "too_close_to_tell": 1}, "on_each_pair's_order": {"agree": 4, "disagree": 0, "too_close_to_tell": 6}, "mean_difference": 0.028, "mean_absolute_difference_as_percent_of_the_mean_size": 1.5, "mean_absolute_difference_in_changes_between_members_as_percent_of_their_mean_size": 1.8}, "BEEF-vdW against rev-vdW-DF2": {"on_each_member's_sign": {"agree": 4, "disagree": 0, "too_close_to_tell": 1}, "on_each_pair's_order": {"agree": 4, "disagree": 0, "too_close_to_tell": 6}, "mean_difference": 0.104, "mean_absolute_difference_as_percent_of_the_mean_size": 5.6, "mean_absolute_difference_in_changes_between_members_as_percent_of_their_mean_size": 2.4}}}]}